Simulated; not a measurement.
{"formula": "Fr2Rb3F6", "space_group": "C2/m", "property": "magnetic ground state among collinear orders", "method": {"name": "r²SCAN", "program": "dft", "known_error": "On oxides and halides that come out as metals without a U in our tests, it told rightly whether a magnet has a net moment or is an antiferromagnet in 25 of 44, and gave moments to 32 of 38 that have no magnetic order."}, "notes": ["The moments are spins alone, and a site's is that within a sphere whose radius is about 0.4 of its atom's shortest bond.", "A label such as F1 counts that element's sites, in the structure's order.", "The values with spin–orbit coupling rest on a further run, with no atom moved and the spins started along c. All the others leave it out.", "Nearly all the compounds of Fr from which the hull is built are copies of like elements' compounds, so a missing competing phase is likelier than usual.", "Without a U, r²SCAN can turn an insulating oxide or halide with moments into a metal.", "r²SCAN can give a metal moments that are too large, or that the real one lacks, and can choose the wrong order."], "caution": "Some of these results are doubtful; see the notes after them.", "structure": {"cell": {"a": 7.256, "b": 12.062, "c": 7.25, "beta": 109.9}, "sites": [["Fr", "4g", 0, 0.1749, 0], ["Rb", "2c", 0, 0, 0.5], ["Rb", "4h", 0, 0.3464, 0.5], ["F", "4i", 0.2291, 0, 0.2659], ["F", "8j", 0.2306, 0.1776, 0.7119]], "relaxed_in": "r²SCAN", "starting_structure": "a guess, made by putting other elements into another crystal's structure, with its cell estimated from like compounds, by learned potentials and a fit to DFT's volumes"}, "values": {"magnetic_order": "ferromagnetic", "kind_of_order_is_decided_in_this_method": false, "net_moment_μB_per_formula_unit": 1.0, "magnetisation_T": 0.039, "site_moments_μB": {"Fr": 0.05, "F1": 0.14, "F2": 0.16}, "spin_polarisation_at_fermi_level_percent": -100, "whole_band_gap_of_the_insulating_spin_eV": 6.43, "with_spin_orbit": {"sizes_of_spin_moments_μB": {"F": 0.13}, "net_spin_moment_μB_per_formula_unit": 0.9}, "without_it_on_the_same_k_points": {"sizes_of_spin_moments_μB": {"F": 0.15}, "net_spin_moment_μB_per_formula_unit": 1.0}, "list_of_orders": [{"order": "parallel spins", "energy_meV_per_magnetic_atom": 0}, {"order": "spins opposed in all of the F2–F2 pairs at 3.63 Å, all at 3.69 Å and all at 4.28 Å", "energy_meV_per_magnetic_atom": 4.6}, {"order": "spins opposed in none of the F2–F2 pairs at 3.63 Å, all at 3.69 Å and none at 4.28 Å (0.2 μB on only 1/3 of the F)", "energy_meV_per_magnetic_atom": 4.8}, {"order": "spins opposed in none of the F2–F2 pairs at 3.63 Å, all at 3.69 Å and all at 4.28 Å", "energy_meV_per_magnetic_atom": 7.4}]}, "ground_state": {"method": "r²SCAN", "program": "dft", "energy_above_hull_meV_per_atom": 72}, "notes_on_the_results": {"notes": ["By their coarse meshes of k-points, the list's energies can be several meV off.", "The polarisation is averaged over about 0.1 eV, and is negative since it favours the minority spin.", "The magnetic order is undecided, since a rougher run with opposed spins, which are slight within the atomic spheres, ended near or below parallel spins and wasn't followed up. The values are for the lowest of the other states.", "No state is clearly lower than this one, of those found from 17 collinear starts. The list's distances and energies, per F, are from rougher runs with fewer k-points, on the structure relaxed from parallel spins. With the full k-points, and relaxed only where that promised a gain, the best other state lies 4.5 meV per F higher. The list leaves out further states, from +8.2 up. One rougher run, whose opposed spins are slight within the atomic spheres, ended 2.0 meV per F above parallel spins, and isn't counted among the other states. So parallel spins may lead by less or not at all.", "It is a half-metal, with its gap in the majority spin."]}}